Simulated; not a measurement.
{"formula": "Sc4ZnGa", "space_group": "P2_1/m", "property": "magnetic ground state among collinear orders", "method": {"name": "r²SCAN", "program": "dft", "known_error": "On metals with no moment on V to Ni or in an f shell in our tests, it told rightly whether a magnet has a net moment or is an antiferromagnet in 4 of 7, gave moments to 7 of 18 that have no magnetic order, and made weak magnets' moments several times too large. Its competing phases and elements may have used any of our builds. Put on one zero, their energies agreed within 0.13 meV per atom in nine of ten, but about one magnetic run in fifty ended in another state."}, "structure": {"cell": {"a": 6.173, "b": 4.7, "c": 8.464, "beta": 90.22}, "sites": [["Sc", "2e", 0.0171, 0.25, 0.2929], ["Sc", "2e", 0.1846, 0.25, 0.9321], ["Sc", "2e", 0.5221, 0.25, 0.2102], ["Sc", "2e", 0.696, 0.25, 0.5796], ["Zn", "2e", 0.7262, 0.25, 0.902], ["Ga", "2e", 0.2293, 0.25, 0.6016]], "relaxed_in": "r²SCAN", "starting_structure": "a guess, made by putting other elements into another crystal's structure, and relaxing or resizing it with learned potentials"}, "values": {"magnetic_order": "none", "kind_of_order_is_decided_in_this_method": true, "net_moment_μB_per_formula_unit": 0.0}, "ground_state": {"method": "r²SCAN", "program": "dft", "energy_above_hull_meV_per_atom": 6}, "notes_on_the_results": {"notes": ["No lower state came from starting with parallel or opposed spins."]}}